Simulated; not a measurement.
{"series": "added HBr, on a rearranged form of bare monoclinic ZrO₂(001)", "what_changes": "the coverage", "about": "These values are gathered from the members' own records, and the series may have further members that aren't given here. A pair of members is compared in the methods that have both. The methods disagree on it if two put it in opposite orders, each by more than any stated margin, and it's otherwise too close to tell if one is within that margin. Signs are counted likewise. A percentage is null where the mean size is within the margin. Agreement between methods doesn't show that they're right.", "quantities": [{"quantity": "the mean energy of HBr(g) → HBr(surface, split or whole), in eV", "methods_and_checks": ["r²SCAN+rVV10, on the lowest structures that a search on learned potentials and DFT's relaxations found. A mean or a change counts from the starting surface. RPBE, rev-vdW-DF2 and HSE06 are single points on the r²SCAN+rVV10 structures and lattice, and of those only rev-vdW-DF2 has dispersion. The cell keeps the untreated lattice, so a modified layer can be strained. Energies have no zero-point, thermal or spin–orbit terms, and none is a barrier. These values haven't been checked against measurements. The starting surface is a rearranged form, which a search with nothing added found below the surface as it was first made."], "members": [{"member": "0.9 per nm², or 1/4 for each (1×1) cell of the unreconstructed face", "note": "The added atoms lie on the surface, and break none of its back bonds. Still whole: 0 of the 1 HBr.", "r²SCAN+rVV10": -2.89, "RPBE": -1.84, "rev-vdW-DF2": -2.57, "HSE06": -2.42}, {"member": "2.8 per nm², or 3/4 for each (1×1) cell of the unreconstructed face", "note": "Back bonds broken in the cell: 1. Added atoms that lie beneath a neighbour, other than H on N, O or a halogen: 0. Still whole: 0 of the 3 HBr. New bonds among the surface's own atoms: 1 Zr–O.", "r²SCAN+rVV10": -2.19, "RPBE": -1.15, "rev-vdW-DF2": -1.89, "HSE06": -1.75}, {"member": "5.6 per nm², or 3/2 for each (1×1) cell of the unreconstructed face", "note": "Back bonds broken in the cell: 5. Added atoms that lie beneath a neighbour, other than H on N, O or a halogen: 0. Atoms other than H, N, O, S and halogens that lie over 1.2 Å from the starting places that they best match: 1 Zr (up to 5.9 Å; 1 lifted by over 1.5 Å, and at most 2.1). Still whole: 0 of the 6 HBr. New bonds among the surface's own atoms: 4 Zr–O. Formed, and still on the surface: 1 H₂O (1 bonded to an atom of the surface).", "r²SCAN+rVV10": -1.74, "RPBE": -0.87, "rev-vdW-DF2": -1.5, "HSE06": -1.41}, {"member": "8.4 per nm², or 9/4 for each (1×1) cell of the unreconstructed face", "note": "Back bonds broken in the cell: 5. Added atoms that lie beneath a neighbour, other than H on N, O or a halogen: 1. Atoms other than H, N, O, S and halogens that lie over 1.2 Å from the starting places that they best match: 1 Zr (up to 4.5 Å; 1 lifted by over 1.5 Å, and at most 2.6). Still whole: 1 of the 9 HBr. New bonds among the surface's own atoms: 3 Zr–O. These changes count from the rearranged start. Of the back bonds of the surface as it was first made it breaks fewer (4), so some may only undo that rearrangement. Formed, and still on the surface: 1 H₂O (1 bonded to an atom of the surface).", "r²SCAN+rVV10": -1.46, "RPBE": -0.6, "rev-vdW-DF2": -1.24, "HSE06": -1.1}, {"member": "11.2 per nm², or 3 for each (1×1) cell of the unreconstructed face", "note": "Back bonds broken in the cell: 10. Added atoms that lie beneath a neighbour, other than H on N, O or a halogen: 3. Atoms other than H, N, O, S and halogens that lie over 1.2 Å from the starting places that they best match: 2 Zr (up to 5.0 Å; 2 lifted by over 1.5 Å, and at most 4.3). Still whole: 0 of the 12 HBr. New bonds among the surface's own atoms: 3 Zr–O. Formed, and still on the surface: 2 H₂O (2 bonded to an atom of the surface).", "r²SCAN+rVV10": -1.26, "RPBE": -0.53, "rev-vdW-DF2": -1.07, "HSE06": -0.96}], "agreement": {"margin": 0.03, "all methods": {"on_each_member's_sign": {"agree": 5, "disagree": 0}, "on_each_pair's_order": {"agree": 10, "disagree": 0}}, "RPBE against r²SCAN+rVV10": {"on_each_member's_sign": {"agree": 5, "disagree": 0}, "on_each_pair's_order": {"agree": 10, "disagree": 0}, "mean_difference": 0.91, "mean_absolute_difference_as_percent_of_the_mean_size": 47.7, "mean_absolute_difference_in_changes_between_members_as_percent_of_their_mean_size": 20.6}, "rev-vdW-DF2 against r²SCAN+rVV10": {"on_each_member's_sign": {"agree": 5, "disagree": 0}, "on_each_pair's_order": {"agree": 10, "disagree": 0}, "mean_difference": 0.254, "mean_absolute_difference_as_percent_of_the_mean_size": 13.3, "mean_absolute_difference_in_changes_between_members_as_percent_of_their_mean_size": 8.5}, "HSE06 against r²SCAN+rVV10": {"on_each_member's_sign": {"agree": 5, "disagree": 0}, "on_each_pair's_order": {"agree": 10, "disagree": 0}, "mean_difference": 0.38, "mean_absolute_difference_as_percent_of_the_mean_size": 19.9, "mean_absolute_difference_in_changes_between_members_as_percent_of_their_mean_size": 11.3}}}, {"quantity": "the rise of the vacuum level over the slab's inside, in eV", "methods_and_checks": [{"for": ["0.9 per nm², or 1/4 for each (1×1) cell of the unreconstructed face"], "about": "r²SCAN+rVV10, on the lowest structures that a search on learned potentials and DFT's relaxations found. A mean or a change counts from the starting surface. RPBE, rev-vdW-DF2 and HSE06 are single points on the r²SCAN+rVV10 structures and lattice, and of those only rev-vdW-DF2 has dispersion. The cell keeps the untreated lattice, so a modified layer can be strained. Energies have no zero-point, thermal or spin–orbit terms, and none is a barrier. These values haven't been checked against measurements. The starting surface is a rearranged form, which a search with nothing added found below the surface as it was first made."}, {"for": ["2.8 per nm², or 3/4 for each (1×1) cell of the unreconstructed face", "5.6 per nm², or 3/2 for each (1×1) cell of the unreconstructed face", "8.4 per nm², or 9/4 for each (1×1) cell of the unreconstructed face", "11.2 per nm², or 3 for each (1×1) cell of the unreconstructed face"], "about": "r²SCAN+rVV10, on the lowest structures that a search on learned potentials and DFT's relaxations found. A mean or a change counts from the starting surface. RPBE, rev-vdW-DF2 and HSE06 are single points on the r²SCAN+rVV10 structures and lattice, and of those only rev-vdW-DF2 has dispersion. The cell keeps the untreated lattice, so a modified layer can be strained. Energies have no zero-point, thermal or spin–orbit terms, and none is a barrier. These values haven't been checked against measurements. The starting surface is a rearranged form, which a search with nothing added found below the surface as it was first made. A rebuilt layer's shift of levels depends on the structure that its search ended in, which all the methods share. In 76 such layers a second search moved it by a mean 22% (0.24 eV) in r²SCAN+rVV10, and by up to 2 eV, with a change of sign. It moved 78 plain overlayers' shifts by a mean 4%, and seven of those by 0.05 to 0.5 eV."}], "members": [{"member": "0.9 per nm², or 1/4 for each (1×1) cell of the unreconstructed face", "r²SCAN+rVV10": -0.23, "RPBE": -0.21, "rev-vdW-DF2": -0.24, "HSE06": -0.24}, {"member": "2.8 per nm², or 3/4 for each (1×1) cell of the unreconstructed face", "r²SCAN+rVV10": 0.12, "RPBE": 0.14, "rev-vdW-DF2": 0.06, "HSE06": 0.1}, {"member": "5.6 per nm², or 3/2 for each (1×1) cell of the unreconstructed face", "r²SCAN+rVV10": 0.19, "RPBE": 0.25, "rev-vdW-DF2": 0.11, "HSE06": 0.15}, {"member": "8.4 per nm², or 9/4 for each (1×1) cell of the unreconstructed face", "r²SCAN+rVV10": 0.51, "RPBE": 0.54, "rev-vdW-DF2": 0.4, "HSE06": 0.49}, {"member": "11.2 per nm², or 3 for each (1×1) cell of the unreconstructed face", "r²SCAN+rVV10": 0.47, "RPBE": 0.52, "rev-vdW-DF2": 0.36, "HSE06": 0.46}], "agreement": {"margin": 0.03, "all methods": {"on_each_member's_sign": {"agree": 5, "disagree": 0}, "on_each_pair's_order": {"agree": 9, "disagree": 0, "too_close_to_tell": 1}}, "RPBE against r²SCAN+rVV10": {"on_each_member's_sign": {"agree": 5, "disagree": 0}, "on_each_pair's_order": {"agree": 9, "disagree": 0, "too_close_to_tell": 1}, "mean_difference": 0.036, "mean_absolute_difference_as_percent_of_the_mean_size": 11.8, "mean_absolute_difference_in_changes_between_members_as_percent_of_their_mean_size": 6.0}, "rev-vdW-DF2 against r²SCAN+rVV10": {"on_each_member's_sign": {"agree": 5, "disagree": 0}, "on_each_pair's_order": {"agree": 10, "disagree": 0}, "mean_difference": -0.074, "mean_absolute_difference_as_percent_of_the_mean_size": 24.3, "mean_absolute_difference_in_changes_between_members_as_percent_of_their_mean_size": 13.7}, "HSE06 against r²SCAN+rVV10": {"on_each_member's_sign": {"agree": 5, "disagree": 0}, "on_each_pair's_order": {"agree": 9, "disagree": 0, "too_close_to_tell": 1}, "mean_difference": -0.02, "mean_absolute_difference_as_percent_of_the_mean_size": 6.6, "mean_absolute_difference_in_changes_between_members_as_percent_of_their_mean_size": 3.8}}}, {"quantity": "the energy to take off H₂O(g), in eV", "methods_and_checks": ["r²SCAN+rVV10. Each value is one local removal from the lowest structure that a search found, with ligands from within 5 Å. What stays behind was only relaxed, so a value is an upper bound, and can jump by several eV between members with the atom that was within reach and how well its hole heals. All the methods share those structures, so their agreement doesn't make such a jump a trend in etching. None has been checked against a measurement. RPBE, rev-vdW-DF2 and HSE06 are single points on the r²SCAN+rVV10 structures and lattice, and of those only rev-vdW-DF2 has dispersion. The cell keeps the untreated lattice, so a modified layer can be strained. Energies have no zero-point, thermal or spin–orbit terms, and none is a barrier."], "members": [{"member": "2.8 per nm², or 3/4 for each (1×1) cell of the unreconstructed face", "note": "Bonds cut: 2 Zr–O and 2 O–H. It had none of its 2 ligands, and took 2 from other atoms.", "r²SCAN+rVV10": 2.05, "RPBE": 1.15, "rev-vdW-DF2": 1.81, "HSE06": 1.68}, {"member": "5.6 per nm², or 3/2 for each (1×1) cell of the unreconstructed face", "note": "Bonds cut: 1 Zr–O. It had 2 of its 2 ligands already.", "r²SCAN+rVV10": 1.15, "RPBE": 0.4, "rev-vdW-DF2": 0.98, "HSE06": 0.81}, {"member": "8.4 per nm², or 9/4 for each (1×1) cell of the unreconstructed face", "note": "Bonds cut: 1 Zr–O and 2 O–H. It had 2 of its 2 ligands, but by the net change it left 1 of those behind, and took 1 from other atoms.", "r²SCAN+rVV10": 1.07, "RPBE": 0.01, "rev-vdW-DF2": 0.92, "HSE06": 0.63}, {"member": "11.2 per nm², or 3 for each (1×1) cell of the unreconstructed face", "note": "Bonds cut: 1 Zr–O. It had 2 of its 2 ligands already.", "r²SCAN+rVV10": 1.2, "RPBE": 0.36, "rev-vdW-DF2": 1.01, "HSE06": 0.85}], "agreement": {"margin": 0.03, "all methods": {"on_each_member's_sign": {"agree": 3, "disagree": 0, "too_close_to_tell": 1}, "on_each_pair's_order": {"agree": 5, "disagree": 1}}, "RPBE against r²SCAN+rVV10": {"on_each_member's_sign": {"agree": 3, "disagree": 0, "too_close_to_tell": 1}, "on_each_pair's_order": {"agree": 5, "disagree": 1}, "mean_difference": -0.887, "mean_absolute_difference_as_percent_of_the_mean_size": 64.9, "mean_absolute_difference_in_changes_between_members_as_percent_of_their_mean_size": 33.1}, "rev-vdW-DF2 against r²SCAN+rVV10": {"on_each_member's_sign": {"agree": 4, "disagree": 0}, "on_each_pair's_order": {"agree": 5, "disagree": 0, "too_close_to_tell": 1}, "mean_difference": -0.187, "mean_absolute_difference_as_percent_of_the_mean_size": 13.7, "mean_absolute_difference_in_changes_between_members_as_percent_of_their_mean_size": 9.7}, "HSE06 against r²SCAN+rVV10": {"on_each_member's_sign": {"agree": 4, "disagree": 0}, "on_each_pair's_order": {"agree": 6, "disagree": 0}, "mean_difference": -0.375, "mean_absolute_difference_as_percent_of_the_mean_size": 27.4, "mean_absolute_difference_in_changes_between_members_as_percent_of_their_mean_size": 10.7}}}, {"quantity": "the energy to take off ZrBr₄(g), in eV", "methods_and_checks": ["r²SCAN+rVV10. Each value is one local removal from the lowest structure that a search found, with ligands from within 5 Å. What stays behind was only relaxed, so a value is an upper bound, and can jump by several eV between members with the atom that was within reach and how well its hole heals. All the methods share those structures, so their agreement doesn't make such a jump a trend in etching. None has been checked against a measurement. RPBE, rev-vdW-DF2 and HSE06 are single points on the r²SCAN+rVV10 structures and lattice, and of those only rev-vdW-DF2 has dispersion. The cell keeps the untreated lattice, so a modified layer can be strained. Energies have no zero-point, thermal or spin–orbit terms, and none is a barrier."], "members": [{"member": "5.6 per nm², or 3/2 for each (1×1) cell of the unreconstructed face", "note": "Bonds cut: 3 Zr–O and 3 Zr–Br. It had 3 of its 4 ligands, and took 1 from other atoms.", "r²SCAN+rVV10": 3.93, "RPBE": 0.94, "rev-vdW-DF2": 3.28, "HSE06": 2.65}, {"member": "8.4 per nm², or 9/4 for each (1×1) cell of the unreconstructed face", "note": "Bonds cut: 2 Zr–O and 1 Zr–Br. It had 4 of its 4 ligands already. With the rest in its lowest known form it would be 2.41 eV in r²SCAN+rVV10.", "r²SCAN+rVV10": 3.06, "RPBE": 0.11, "rev-vdW-DF2": 2.63, "HSE06": 1.55}, {"member": "11.2 per nm², or 3 for each (1×1) cell of the unreconstructed face", "note": "Bonds cut: 2 Zr–O and 2 Zr–Br. It had 4 of its 4 ligands already. With the rest in its lowest known form it would be 1.76 eV in r²SCAN+rVV10.", "r²SCAN+rVV10": 2.36, "RPBE": -0.38, "rev-vdW-DF2": 2.01, "HSE06": 0.9}], "agreement": {"margin": 0.03, "all methods": {"on_each_member's_sign": {"agree": 2, "disagree": 1}, "on_each_pair's_order": {"agree": 3, "disagree": 0}}, "RPBE against r²SCAN+rVV10": {"on_each_member's_sign": {"agree": 2, "disagree": 1}, "on_each_pair's_order": {"agree": 3, "disagree": 0}, "mean_difference": -2.89, "mean_absolute_difference_as_percent_of_the_mean_size": 92.8, "mean_absolute_difference_in_changes_between_members_as_percent_of_their_mean_size": 15.9}, "rev-vdW-DF2 against r²SCAN+rVV10": {"on_each_member's_sign": {"agree": 3, "disagree": 0}, "on_each_pair's_order": {"agree": 3, "disagree": 0}, "mean_difference": -0.477, "mean_absolute_difference_as_percent_of_the_mean_size": 15.3, "mean_absolute_difference_in_changes_between_members_as_percent_of_their_mean_size": 19.1}, "HSE06 against r²SCAN+rVV10": {"on_each_member's_sign": {"agree": 3, "disagree": 0}, "on_each_pair's_order": {"agree": 3, "disagree": 0}, "mean_difference": -1.42, "mean_absolute_difference_as_percent_of_the_mean_size": 45.5, "mean_absolute_difference_in_changes_between_members_as_percent_of_their_mean_size": 14.6}}}]}